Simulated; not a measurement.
{"formula": "NaGd(NH2)4", "space_group": "C2/c", "property": "magnetic ground state among collinear orders", "method": {"name": "r²SCAN", "program": "dft", "known_error": "On compounds whose moments are Gd's in our tests, it told rightly whether a magnet has a net moment or is an antiferromagnet in 74 of 88, and gave a net moment to 14 of the 68 antiferromagnets. Its competing phases and elements may have used any of our builds. Put on one zero, their energies agreed within 0.13 meV per atom in nine of ten, but about one magnetic run in fifty ended in another state."}, "notes": ["The moments are spins alone, and a site's is that within a sphere whose radius is about 0.4 of its atom's shortest bond.", "The gap in r²SCAN is typically 20 to 30% too narrow, by our tests."], "caution": "Some of these results are doubtful; see the notes after them.", "values": {"magnetic_order": "antiferromagnetic", "kind_of_order_is_decided_in_this_method": true, "net_moment_μB_per_formula_unit": 0.0, "site_moments_μB": {"Gd": [6.89, -6.89]}, "list_of_orders": [{"order": "spins opposed in all of the Gd–Gd pairs at 3.75 Å, all at 6.02 Å and half at 6.46 Å", "energy_meV_per_magnetic_atom": -1.2}, {"order": "spins opposed in all of the Gd–Gd pairs at 3.75 Å, none at 6.02 Å and none at 6.46 Å", "energy_meV_per_magnetic_atom": -1.2}, {"order": "the ground state's order (spins opposed in all of the Gd–Gd pairs at 3.75 Å, none at 6.02 Å and all at 6.46 Å)", "energy_meV_per_magnetic_atom": -1.2}, {"order": "spins opposed in half of the Gd–Gd pairs at 3.75 Å, none at 6.02 Å and none at 6.46 Å", "energy_meV_per_magnetic_atom": -0.6}, {"order": "parallel spins", "energy_meV_per_magnetic_atom": 0}]}, "structure": {"cell": {"a": 7.074, "b": 15.549, "c": 6.017, "beta": 123.45}, "sites": [["Na", "4e", 0, 0.0446, 0.25], ["Gd", "4e", 0, 0.816, 0.25], ["N", "8f", 0.2331, 0.0755, 0.7394], ["N", "8f", 0.2477, 0.3052, 0.7679], ["H", "8f", 0.1286, 0.3507, 0.6547], ["H", "8f", 0.1598, 0.4537, 0.0813], ["H", "8f", 0.1615, 0.4069, 0.3183], ["H", "8f", 0.1898, 0.2137, 0.3415]], "relaxed_in": "r²SCAN", "starting_structure": "a guess, made by putting other elements into another crystal's structure, and relaxing or resizing it with learned potentials"}, "ground_state": {"method": "r²SCAN", "program": "dft", "energy_above_hull_meV_per_atom": 0}, "notes_on_the_results": {"notes": ["By their coarse meshes of k-points, the list's energies can be several meV off.", "Spins are opposed in all of the Gd–Gd pairs at 3.75 Å. The spins form alternating (001) layers, 2.5 Å apart.", "This is the lowest state found from nine collinear starts. The list's distances and energies, per Gd, are from rougher runs with fewer k-points, on the structure relaxed from parallel spins. With the full k-points, and relaxed only where that promised a gain, this state lies 1.2 meV per Gd below parallel spins. Relaxing this order promised next to no gain, so its structure is the one to which the parallel start relaxed. The list leaves out further states, from −0.6 up."]}}